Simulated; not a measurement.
{"material": "I4/mcm V₅Si₃(110) on P-4m2 InGaAs₂(100) [zincblende (110)]", "family": "metals on semiconductors and insulators", "design": {"substrate": "InGaAs2", "film": "V5Si3", "fit": 1}, "method": "One abrupt interface between two stoichiometric slabs in vacuum, at 0 K, with the film strained to the substrate. Indices are on the axes of each space group's standard setting. Each crystal was relaxed beforehand in r²SCAN+rVV10 in VASP. The learned potential PET-MAD ranked its faces and endings, and with D3 chose the arrangement, and but for magnetic metals and some other magnets set the film's thinning and inner displacements and each slab's far face, which DFT holds as they are. r²SCAN+rVV10 in our DFT code (PAW, 480 eV, dipole correction) relaxed up to 6 Å on each side of the interface, and the same atoms of each slab alone, for up to three pairs of endings. The values are those of the pair with the highest work of separation less the cost of its two cuts, which is the potential's less what the bare slabs gain in DFT. Band edges are those of the unstrained bulk crystals in HSE06, plus any spin–orbit shift from r²SCAN in VASP, lined up by the atoms' potentials in each slab's middle, and followed to the interface along any field there.", "check_against_measurements": {"summary": "The barriers were compared with published measurements on 249 pairs, whatever face was measured and with a pair's two barriers related by its measured gap, and were 0.45 eV off for electrons and 0.53 for holes (root mean square), with the largest misses on wide gaps. Their differences between two substrates under one metal beat predicting none, though for electrons only narrowly without the gaps of over 5 eV, but those between two metals on one substrate didn't: they were 0.44 eV off against 0.38, though 70% of those measured at 0.2 eV or more had the right sign. The works were compared with those of 62 pairs, mostly from liquid drops on ceramics or glass and then raised by 28% (the median by which the solid metals' calculated surface energies exceed their liquids' measured surface tensions), and were 0.76 J/m² too high on average, most of all on nitrides, SiC and diamond, and their differences were worse than predicting none (1.04 against 0.54 J/m²). The dipole is unchecked. Where two metals' barriers were calculated to differ by 0.65 eV or more, the measured difference was typically a third of that, so a ranking of metals is the calculation's, and may not hold in real contacts. The 25 electron barriers that were calculated at 0.6 eV or less, with 1.5 eV or more for holes, were 0.5 eV too low on average. About a fifth of the library was added after this comparison: most of its magnets, ordered alloys and semimetals, every crystal of over 24 atoms, and those with Pr, Nd or a noble gas. Eleven electron barriers with those metals, seven of them Cr's, were then 0.77 eV off, or 0.43 without Cr on BN, which was 2.2 eV too low. Three more were stopped unfinished.", "properties": {"electron barrier": {"bar": "missed, with an error in a change of substrate of 0.63 eV, against a bar of 0.40 and 1.31 for predicting no change", "least_change_taken_as_resolved": "0.65 eV"}, "hole barrier": {"bar": "missed, with an error in a change of substrate of 0.80 eV, against a bar of 0.40 and 1.71 for predicting no change", "least_change_taken_as_resolved": "0.8 eV"}}, "failed": {"a barrier's change between two metals on one substrate": "an error of 0.44 eV, against a bar of 0.40 and 0.38 for predicting no change", "work of separation": "an error in a change of 1.04 J/m², against a bar of 0.45 and 0.54 for predicting no change"}}, "known_limit": "Against measurements of liquid metals on crystals with a gap, this method's works of separation did worse than predicting no change. They are those of ideal, clean faces, and can be many times the measured ones, above all on diamond, SiC and nitrides.", "warnings": ["Under this face, InGaAs₂'s ordered cell has planes with unlike shares of In and Ga, where a random alloy's are alike. So its bare levels and the values belong to this ordering and ending, and needn't be the alloy's.", "InGaAs₂ is a small ordered cell, which stands for a crystal whose mixed atoms are usually disordered. Its gap and band edges may differ from a random one's by a few tenths of an eV.", "Nothing tests how far the two crystals would react in time, or whether this interface could be grown. Other faces, endings or oxygen contents can give very different values."], "caution": "Some of these results are doubtful; see the notes after them.", "substrate": {"formula": "InGaAs2", "space_group": "P-4m2", "lattice_lengths_A": [4.129, 4.129, 5.929], "face": "(100)", "cells_in_the_ending": 1, "outer_planes_before_relaxing": "GaAs, InAs at 2.1 Å", "on_the_relaxed_bare_face": "each element's outermost atom lies at a depth of 0.0 Å for As, 0.8 Å for Ga and 2.2 Å for In", "hse06_gap_eV": 0.56, "r2scan_rvv10_gap_without_spin_orbit_coupling_eV": 0.33, "spin_orbit_coupling_included": true, "bare_ionisation_energy_eV": 5.18, "bare_electron_affinity_eV": 4.62}, "film": {"formula": "V5Si3", "space_group": "I4/mcm", "lattice_lengths_A": [9.34, 9.34, 4.69], "face": "(110)", "cells_in_the_ending": 1, "outer_planes_before_relaxing": "V₂Si, V₂ at 1.0 Å, V₂Si₂ at 2.3 Å", "on_the_relaxed_bare_face": "each element's outermost atom lies at a depth of 0.0 Å for Si and 0.1 Å for V", "note": "The lattice lengths are the unstrained crystal's, and the bare levels the strained film's.", "bare_work_function_eV": 3.98}, "fit": "3 cells of V₅Si₃(110) on 4 of InGaAs₂(100), with [1-11] along [011], in 97.9 Å² and 192 atoms; the film is strained by +3.4% and +1.9% in the plane and −1.1% along its normal", "values": {"electron_barrier_eV": -0.16, "hole_barrier_eV": 0.71, "work_of_separation_J_per_m2": 2.39, "shortest_distance_across_A": 2.42, "interface_dipole_eV": -0.48}, "standard_errors": {"electron_barrier_eV": 0.2, "hole_barrier_eV": 0.2, "interface_dipole_eV": 0.2}, "definitions": {"electron_barrier_eV": "The substrate's conduction edge less the Fermi level.", "hole_barrier_eV": "The Fermi level less the substrate's valence edge.", "work_of_separation_J_per_m2": "The energy to part the interface into two relaxed slabs, with the film still strained.", "shortest_distance_across_A": "The shortest distance between an atom of the substrate and one of the film.", "interface_dipole_eV": "How far joining raises the film's levels against the substrate's, from where a common vacuum level puts them.", "standard_errors": "Rough allowances for tied endings, a field in a slab, charge in r²SCAN's bands or a semimetal's gap on the k-mesh. They aren't statistical, and leave out the method's own error."}, "search": ["the learned potential PET-MAD, with D3's dispersion, relaxed 48 placings of 6 pairs of endings, and has a work of separation of 2.56 J/m² for this one", "InGaAs₂ ends, before relaxing and in one cell of its face, in GaAs, InAs at 2.1 Å", "V₅Si₃ ends, before relaxing and in one cell of its face, in V₂Si, V₂ at 1.0 Å, V₂Si₂ at 2.3 Å", "InGaAs₂'s indices are on its ordered cell's axes, and its (100) is the (110) face of its parent zincblende"], "other_endings": ["in the same DFT with InGaAs₂ ending in InAs, GaAs at 2.1 Å, which ranks 0.07 J/m² behind: electron barrier −0.09 eV, hole barrier 0.65 eV, dipole −0.31 eV and work of separation 2.32 J/m², with a bare ionisation energy of 4.94 eV for InGaAs₂ and V–As nearest across (its joined cell's furthest atom, of In, moved 1.05 Å; less sure, for charge in r²SCAN's own bands, a negative barrier and the start of a reaction or of mixing)", "in the same DFT with InGaAs₂ ending in InAs, GaAs at 2.1 Å and V₅Si₃ ending in Si, V₂Si at 1.0 Å, V₂ at 2.0 Å (the cut goes through a plane of Si₂, and leaves it partly filled, with Si), which ranks 0.69 J/m² behind: electron barrier −0.04 eV, hole barrier 0.60 eV, dipole +0.35 eV and work of separation 1.80 J/m², with a bare ionisation energy of 4.94 eV for InGaAs₂, a bare work function of 4.68 eV for V₅Si₃ and Si–As nearest across (its joined cell's furthest atom, of As, moved 2.14 Å; less sure, for charge in r²SCAN's own bands, a negative barrier, a rearranged joined cell and the start of a reaction or of mixing)"], "bonding": "shortest distance across 2.42 Å (Si–Ga, the film's atom first); contacts within 1.17 times their covalent radii and 0.7 Å of both atoms' shortest: Si–Ga 2.0 per nm² at 2.42–2.56 Å, V–As 12.3 per nm² at 2.45–2.72 Å, Si–As 2.0 per nm² at 2.49–2.50 Å, V–Ga 12.3 per nm² at 2.51–3.02 Å", "structure": {"cell_A": [[4.129, 5.929, 0.0], [-12.386, 5.929, 0.0], [0.0, 0.0, 50.4]], "symbols": "In As Ga As In As Ga As In As Ga As In As Ga As In As Ga As In As Ga As In As Ga As In As Ga As In As Ga As In As Ga As In As Ga As In As Ga As In As Ga As In As Ga As In As Ga As In As Ga As In As Ga As In As Ga As In As Ga As In As Ga As In As Ga As In As Ga As In As Ga As In As Ga As Si Si V V Si V V V V Si Si V V Si V V Si Si V V Si V V V V Si Si V V Si V V Si Si V V Si V V V V Si Si V V Si V V Si Si V V Si V V V V Si Si V V Si V V Si Si V V Si V V V V Si Si V V Si V V Si Si V V Si V V V V Si Si V V Si V V", "substrate_atoms": 96, "positions_from_the_learned_potential_A": [[-8.26, 5.51, 7.58], [-6.2, 10.03, 6.95], [-6.19, 8.91, 9.15], [-8.26, 7.53, 9.19], [-8.26, 5.92, 11.28], [-6.19, 10.24, 11.26], [-6.19, 8.89, 13.33], [-8.26, 7.53, 13.33], [-8.26, 5.93, 15.4], [-6.19, 10.26, 15.4], [-6.19, 8.89, 17.46], [-8.26, 7.53, 17.46], [-8.26, 5.93, 19.53], [-6.19, 10.26, 19.53], [-6.19, 8.89, 21.59], [-8.26, 7.53, 21.59], [-8.26, 5.93, 23.66], [-6.19, 10.26, 23.66], [-6.19, 8.89, 25.62], [-8.23, 7.53, 25.81], [-8.16, 6.06, 27.99], [-6.13, 10.44, 27.5], [-5.95, 9.19, 29.48], [-8.26, 7.34, 30.42], [-4.13, 5.51, 7.58], [-6.2, 4.1, 6.95], [-6.19, 2.98, 9.15], [-4.13, 7.53, 9.19], [-4.13, 5.92, 11.28], [-6.19, 4.31, 11.26], [-6.19, 2.96, 13.33], [-4.13, 7.53, 13.33], [-4.13, 5.93, 15.4], [-6.19, 4.33, 15.4], [-6.19, 2.96, 17.46], [-4.13, 7.53, 17.46], [-4.13, 5.93, 19.53], [-6.19, 4.33, 19.53], [-6.19, 2.96, 21.59], [-4.13, 7.53, 21.59], [-4.13, 5.93, 23.66], [-6.19, 4.33, 23.66], [-2.07, 8.88, 25.74], [-4.14, 7.56, 25.66], [-4.24, 5.78, 27.52], [-6.25, 4.23, 27.9], [-5.87, 3.71, 30.31], [-4.12, 7.33, 29.61], [-8.26, 11.44, 7.58], [2.06, 4.1, 6.95], [2.07, 2.98, 9.15], [0.0, 1.6, 9.19], [-8.26, 11.85, 11.28], [2.06, 4.31, 11.26], [2.06, 2.96, 13.33], [-0.0, 1.6, 13.33], [0.0, 0.0, 15.4], [2.06, 4.33, 15.4], [2.06, 2.96, 17.46], [-0.0, 1.6, 17.46], [0.0, 0.0, 19.53], [2.06, 4.33, 19.53], [2.06, 2.96, 21.59], [-0.0, 1.6, 21.59], [0.0, 0.0, 23.66], [2.06, 4.33, 23.66], [-10.29, 8.92, 25.76], [0.02, 1.64, 25.67], [4.05, 5.93, 27.66], [2.08, 4.26, 27.94], [-9.82, 9.57, 30.32], [-0.33, 1.76, 29.64], [-0.01, 5.51, 7.58], [-2.07, 4.1, 6.95], [-2.06, 2.98, 9.15], [0.0, 7.53, 9.19], [0.0, 5.92, 11.28], [-2.06, 4.31, 11.26], [-2.06, 2.96, 13.33], [0.0, 7.53, 13.33], [0.0, 5.93, 15.4], [-2.06, 4.33, 15.4], [-2.06, 2.96, 17.46], [0.0, 7.53, 17.46], [0.0, 5.93, 19.53], [-2.06, 4.33, 19.53], [-2.06, 2.96, 21.59], [0.0, 7.53, 21.59], [0.0, 5.93, 23.66], [-2.06, 4.33, 23.66], [-2.08, 2.9, 25.65], [-0.02, 7.46, 25.82], [-0.01, 5.87, 27.94], [-2.12, 4.3, 27.66], [-2.6, 3.17, 29.75], [-0.18, 7.14, 30.33], [-5.62, 3.45, 43.45], [-7.0, 5.43, 43.45], [-3.83, 9.19, 42.49], [-6.04, 7.59, 42.5], [-3.56, 6.42, 42.5], [-5.47, 5.04, 41.5], [-1.65, 7.79, 41.5], [-2.87, 5.41, 40.27], [-4.25, 7.42, 40.27], [-7.24, 3.76, 40.23], [-6.76, 7.09, 40.23], [-1.64, 7.79, 38.93], [-5.47, 5.04, 38.93], [-3.56, 6.41, 38.09], [-6.04, 7.58, 37.95], [-3.83, 9.2, 37.94], [-7.0, 5.43, 36.98], [-5.62, 3.45, 36.99], [-2.44, 7.22, 36.03], [-4.65, 5.6, 36.04], [-4.92, 8.37, 35.91], [-6.84, 7.01, 35.03], [-7.15, 3.85, 35.04], [-4.21, 7.4, 33.74], [-2.84, 5.47, 33.77], [-1.67, 7.72, 33.72], [-5.33, 5.12, 33.74], [-7.13, 3.88, 32.53], [-6.8, 6.95, 32.48], [-4.93, 8.49, 31.67], [-4.62, 5.78, 31.51], [-2.46, 7.31, 31.47], [-8.37, 7.41, 43.45], [-9.75, 9.38, 43.45], [-10.71, 7.22, 42.49], [3.59, 5.61, 42.5], [-6.31, 10.37, 42.5], [-8.23, 9.0, 41.5], [-8.53, 5.82, 41.5], [-5.62, 9.37, 40.27], [-11.13, 5.44, 40.27], [-9.99, 7.72, 40.23], [2.87, 5.12, 40.23], [-8.53, 5.81, 38.93], [-8.23, 9.0, 38.93], [-6.31, 10.37, 38.09], [3.59, 5.61, 37.95], [-10.71, 7.22, 37.94], [-9.75, 9.38, 36.98], [-8.37, 7.41, 36.99], [-9.34, 5.25, 36.04], [-7.42, 9.56, 36.04], [-11.84, 6.44, 35.88], [2.77, 5.04, 35.04], [-9.91, 7.79, 35.02], [-11.13, 5.39, 33.75], [-5.64, 9.41, 33.79], [-8.64, 5.77, 33.74], [-8.15, 9.03, 33.74], [-9.94, 7.83, 32.37], [2.73, 5.02, 32.5], [-11.79, 6.24, 31.5], [-7.37, 9.54, 31.53], [-9.37, 5.2, 31.52], [1.26, 5.43, 43.45], [-0.12, 7.4, 43.45], [-1.08, 5.24, 42.49], [-3.29, 3.64, 42.5], [-0.81, 2.47, 42.5], [1.41, 7.02, 41.5], [1.11, 3.84, 41.5], [-0.12, 1.46, 40.27], [-1.49, 3.46, 40.27], [-0.36, 5.74, 40.23], [-4.01, 3.14, 40.23], [1.11, 3.84, 38.93], [1.41, 7.02, 38.93], [-0.8, 2.46, 38.09], [-3.29, 3.63, 37.95], [-1.07, 5.25, 37.94], [-0.12, 7.41, 36.98], [1.26, 5.43, 36.99], [0.29, 3.26, 36.04], [-1.92, 1.66, 36.04], [-2.16, 4.41, 35.89], [-4.1, 3.09, 35.0], [-0.26, 5.8, 35.03], [-1.52, 3.42, 33.68], [-0.14, 1.46, 33.66], [0.99, 3.72, 33.76], [1.47, 7.12, 33.75], [-0.15, 5.78, 32.45], [-4.08, 3.07, 32.33], [-2.18, 4.69, 31.57], [-1.93, 1.33, 31.48], [0.25, 3.14, 31.54]], "relaxed_positions_A": [[-8.26, 5.51, 7.58], [-6.2, 10.03, 6.95], [-6.19, 8.91, 9.15], [-8.26, 7.53, 9.19], [-8.26, 5.92, 11.28], [-6.19, 10.24, 11.26], [-6.19, 8.89, 13.33], [-8.26, 7.53, 13.33], [-8.26, 5.93, 15.4], [-6.19, 10.26, 15.4], [-6.19, 8.89, 17.46], [-8.26, 7.53, 17.46], [-8.26, 5.93, 19.53], [-6.19, 10.26, 19.53], [-6.19, 8.89, 21.59], [-8.26, 7.53, 21.59], [-8.26, 5.93, 23.66], [-6.19, 10.26, 23.66], [-6.18, 8.89, 25.63], [-8.24, 7.54, 25.79], [-8.13, 6.1, 28.01], [-6.1, 10.48, 27.46], [-6.02, 9.21, 29.47], [-8.26, 7.37, 30.43], [-4.13, 5.51, 7.58], [-6.2, 4.1, 6.95], [-6.19, 2.98, 9.15], [-4.13, 7.53, 9.19], [-4.13, 5.92, 11.28], [-6.19, 4.31, 11.26], [-6.19, 2.96, 13.33], [-4.13, 7.53, 13.33], [-4.13, 5.93, 15.4], [-6.19, 4.33, 15.4], [-6.19, 2.96, 17.46], [-4.13, 7.53, 17.46], [-4.13, 5.93, 19.53], [-6.19, 4.33, 19.53], [-6.19, 2.96, 21.59], [-4.13, 7.53, 21.59], [-4.13, 5.93, 23.66], [-6.19, 4.33, 23.66], [-2.08, 8.88, 25.75], [-4.15, 7.54, 25.68], [-4.24, 5.76, 27.56], [-6.27, 4.22, 27.89], [-5.95, 3.7, 30.35], [-4.1, 7.39, 29.59], [-8.26, 11.44, 7.58], [2.06, 4.1, 6.95], [2.07, 2.98, 9.15], [0.0, 1.6, 9.19], [-8.26, 11.85, 11.28], [2.06, 4.31, 11.26], [2.06, 2.96, 13.33], [0.0, 1.6, 13.33], [0.0, 0.0, 15.4], [2.06, 4.33, 15.4], [2.06, 2.96, 17.46], [0.0, 1.6, 17.46], [0.0, 0.0, 19.53], [2.06, 4.33, 19.53], [2.06, 2.96, 21.59], [0.0, 1.6, 21.59], [0.0, 0.0, 23.66], [2.06, 4.33, 23.66], [-10.3, 8.93, 25.77], [0.01, 1.63, 25.68], [4.07, 5.91, 27.68], [2.09, 4.26, 27.94], [-9.83, 9.59, 30.36], [-0.28, 1.74, 29.65], [-0.01, 5.51, 7.58], [-2.07, 4.1, 6.95], [-2.06, 2.98, 9.15], [0.0, 7.53, 9.19], [0.0, 5.92, 11.28], [-2.06, 4.31, 11.26], [-2.06, 2.96, 13.33], [0.0, 7.53, 13.33], [0.0, 5.93, 15.4], [-2.06, 4.33, 15.4], [-2.06, 2.96, 17.46], [0.0, 7.53, 17.46], [0.0, 5.93, 19.53], [-2.06, 4.33, 19.53], [-2.06, 2.96, 21.59], [0.0, 7.53, 21.59], [0.0, 5.93, 23.66], [-2.06, 4.33, 23.66], [-2.08, 2.91, 25.66], [-0.02, 7.48, 25.81], [0.02, 5.9, 27.96], [-2.09, 4.32, 27.67], [-2.56, 3.16, 29.73], [-0.17, 7.16, 30.34], [-5.61, 3.44, 43.47], [-6.99, 5.41, 43.47], [-3.82, 9.18, 42.51], [-6.03, 7.57, 42.51], [-3.55, 6.4, 42.51], [-5.46, 5.03, 41.52], [-1.64, 7.77, 41.52], [-2.86, 5.4, 40.29], [-4.24, 7.4, 40.29], [-7.23, 3.74, 40.25], [-6.75, 7.07, 40.25], [-1.64, 7.77, 38.95], [-5.46, 5.03, 38.95], [-3.55, 6.4, 38.1], [-6.03, 7.56, 37.96], [-3.82, 9.18, 37.96], [-6.99, 5.41, 36.99], [-5.61, 3.44, 37.0], [-2.41, 7.19, 36.04], [-4.65, 5.59, 36.05], [-4.91, 8.35, 35.94], [-6.83, 7.0, 35.04], [-7.14, 3.83, 35.04], [-4.21, 7.39, 33.77], [-2.83, 5.45, 33.78], [-1.68, 7.72, 33.74], [-5.31, 5.11, 33.73], [-7.18, 3.85, 32.59], [-6.8, 6.92, 32.47], [-4.96, 8.46, 31.68], [-4.59, 5.8, 31.5], [-2.48, 7.26, 31.52], [-8.36, 7.39, 43.47], [-9.74, 9.36, 43.47], [-10.7, 7.2, 42.51], [3.6, 5.6, 42.51], [-6.3, 10.36, 42.51], [-8.22, 8.98, 41.52], [-8.52, 5.8, 41.52], [-5.61, 9.35, 40.29], [-11.12, 5.42, 40.29], [-9.98, 7.7, 40.25], [2.88, 5.1, 40.25], [-8.52, 5.8, 38.95], [-8.22, 8.98, 38.95], [-6.3, 10.35, 38.1], [3.6, 5.59, 37.96], [-10.7, 7.21, 37.96], [-9.74, 9.36, 36.99], [-8.36, 7.39, 37.0], [-9.32, 5.24, 36.06], [-7.42, 9.54, 36.04], [-11.83, 6.42, 35.91], [2.79, 5.03, 35.05], [-9.9, 7.75, 35.04], [-11.14, 5.38, 33.77], [-5.65, 9.38, 33.84], [-8.64, 5.73, 33.75], [-8.16, 9.03, 33.75], [-9.94, 7.8, 32.37], [2.72, 5.05, 32.52], [-11.8, 6.23, 31.49], [-7.36, 9.56, 31.56], [-9.38, 5.17, 31.52], [1.27, 5.41, 43.47], [-0.11, 7.39, 43.47], [-1.07, 5.22, 42.51], [-3.28, 3.62, 42.51], [-0.8, 2.45, 42.51], [1.42, 7.0, 41.52], [1.12, 3.82, 41.52], [-0.11, 1.44, 40.29], [-1.48, 3.45, 40.29], [-0.35, 5.72, 40.25], [-4.0, 3.12, 40.25], [1.12, 3.82, 38.95], [1.42, 7.0, 38.95], [-0.79, 2.44, 38.1], [-3.28, 3.61, 37.96], [-1.06, 5.23, 37.96], [-0.11, 7.39, 36.99], [1.27, 5.41, 37.0], [0.31, 3.25, 36.06], [-1.92, 1.66, 36.05], [-2.16, 4.4, 35.91], [-4.09, 3.08, 35.01], [-0.26, 5.78, 35.04], [-1.49, 3.42, 33.72], [-0.14, 1.44, 33.7], [1.02, 3.69, 33.78], [1.48, 7.12, 33.77], [-0.09, 5.75, 32.4], [-4.1, 3.06, 32.33], [-2.16, 4.65, 31.6], [-1.95, 1.38, 31.49], [0.27, 3.16, 31.57]], "largest_force_eV_per_A": 0.027}, "notes_on_the_results": {"warnings": ["The Fermi level has reached r²SCAN's own conduction band, whose carriers hold it back, so the barriers are less sure. The edges are read just behind the relaxed atoms.", "A negative barrier's size isn't reliable, since the edges were corrected after the charge had settled, and the k-mesh misses the band's extremum. It means that there is little or no barrier, and that the other is about the gap."]}, "run_times": ["structure search with the learned potential PET-MAD and D3 (192 atoms): 580 s on 16 vCPUs (AMD EPYC).", "r²SCAN+rVV10 potentials and edges of a bulk crystal in our DFT code (4 atoms): 6 s on 16 vCPUs (AMD EPYC).", "HSE06 band edges of a bulk crystal in our DFT code (4 atoms): 7 s on 16 vCPUs (AMD EPYC).", "r²SCAN+rVV10 relaxation of a slab in our DFT code, 7 runs (96 to 192 atoms): 64 to 990 s each on 16 vCPUs (AMD EPYC).", "r²SCAN+rVV10 single point of a slab in our DFT code, 3 runs (192 atoms): 594 to 674 s each on 60 vCPUs (Intel Xeon).", "r²SCAN+rVV10 single point of a slab in our DFT code, 4 runs (96 atoms): 154 to 252 s each on 16 vCPUs (AMD EPYC)."]}